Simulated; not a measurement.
{"series": "The 180° wall on (10-10), the zigzag inversion boundary IDB*, in AlN, with a vacancy of Al, with a charge of −3, at (0.333, 0.667, 0) of the non-polar parent's cell", "what_changes": "the cell's width", "about": "These values are gathered from the members' own records, and the series may have further members that aren't given here. A pair of members is compared in the methods that have both. The methods disagree on it if two put it in opposite orders, each by more than any stated margin, and it's otherwise too close to tell if one is within that margin. Signs are counted likewise. A percentage is null where the mean size is within the margin. Agreement between methods doesn't show that they're right.", "quantities": [{"quantity": "the defect's binding energy to the wall, in eV", "methods_and_checks": ["Plane-wave PAW DFT at 0 K in the DFT code. The structures are r²SCAN+rVV10's, and the other methods are single points on those, scaled to their own lattices. No measured binding energy was found. In cells of 1.5 to 2.25 times the area, those of 54 cases in wurtzites changed on average by 7% of their mean size (one more took another form), three in PbTiO₃ by 27% and nine in HfO₂ by 23%."], "members": [{"member": "one defect to 93 Å²", "r²SCAN+rVV10": 0.644, "r²SCAN": 0.624, "PBEsol": 0.63, "LDA": 0.653, "HSE06": 0.637}, {"member": "one defect to 185 Å²", "r²SCAN+rVV10": 0.714, "r²SCAN": 0.694, "PBEsol": 0.686, "LDA": 0.708, "HSE06": 0.699}], "agreement": {"margin": 0.02, "all methods": {"on_each_member's_sign": {"agree": 2, "disagree": 0}, "on_each_pair's_order": {"agree": 1, "disagree": 0}}, "r²SCAN against r²SCAN+rVV10": {"on_each_member's_sign": {"agree": 2, "disagree": 0}, "on_each_pair's_order": {"agree": 1, "disagree": 0}, "mean_difference": -0.02, "mean_absolute_difference_as_percent_of_the_mean_size": 2.9, "mean_absolute_difference_in_changes_between_members_as_percent_of_their_mean_size": 0.0}, "PBEsol against r²SCAN+rVV10": {"on_each_member's_sign": {"agree": 2, "disagree": 0}, "on_each_pair's_order": {"agree": 1, "disagree": 0}, "mean_difference": -0.021, "mean_absolute_difference_as_percent_of_the_mean_size": 3.1, "mean_absolute_difference_in_changes_between_members_as_percent_of_their_mean_size": 20.0}, "LDA against r²SCAN+rVV10": {"on_each_member's_sign": {"agree": 2, "disagree": 0}, "on_each_pair's_order": {"agree": 1, "disagree": 0}, "mean_difference": 0.0015, "mean_absolute_difference_as_percent_of_the_mean_size": 1.1, "mean_absolute_difference_in_changes_between_members_as_percent_of_their_mean_size": 21.4}, "HSE06 against r²SCAN+rVV10": {"on_each_member's_sign": {"agree": 2, "disagree": 0}, "on_each_pair's_order": {"agree": 1, "disagree": 0}, "mean_difference": -0.011, "mean_absolute_difference_as_percent_of_the_mean_size": 1.6, "mean_absolute_difference_in_changes_between_members_as_percent_of_their_mean_size": 11.4}}}, {"quantity": "the barrier of the step through the defect, as the mean of its two directions, less the clean wall's, in eV", "methods_and_checks": ["Plane-wave PAW DFT at 0 K in the DFT code. The structures are r²SCAN+rVV10's, and the other methods are single points on those, scaled to their own lattices. These barriers are for a periodic cell, and none has been checked against a measurement. In AlN eight defects' effects on one changed by 100% of their mean size, on average, in a cell of twice the area. The wall was held flat, so that all the rows of atoms in one plane reverse together. A wall that moves row by row meets lower barriers."], "members": [{"member": "one defect to 93 Å²", "r²SCAN+rVV10": -1.017, "r²SCAN": -1.009, "PBEsol": -0.939, "LDA": -0.982, "HSE06": -0.999}, {"member": "one defect to 185 Å²", "r²SCAN+rVV10": -1.426, "r²SCAN": -1.412, "PBEsol": -1.334, "LDA": -1.383, "HSE06": -1.405}], "agreement": {"margin": 0.02, "all methods": {"on_each_member's_sign": {"agree": 2, "disagree": 0}, "on_each_pair's_order": {"agree": 1, "disagree": 0}}, "r²SCAN against r²SCAN+rVV10": {"on_each_member's_sign": {"agree": 2, "disagree": 0}, "on_each_pair's_order": {"agree": 1, "disagree": 0}, "mean_difference": 0.011, "mean_absolute_difference_as_percent_of_the_mean_size": 0.9, "mean_absolute_difference_in_changes_between_members_as_percent_of_their_mean_size": 1.5}, "PBEsol against r²SCAN+rVV10": {"on_each_member's_sign": {"agree": 2, "disagree": 0}, "on_each_pair's_order": {"agree": 1, "disagree": 0}, "mean_difference": 0.085, "mean_absolute_difference_as_percent_of_the_mean_size": 7.0, "mean_absolute_difference_in_changes_between_members_as_percent_of_their_mean_size": 3.4}, "LDA against r²SCAN+rVV10": {"on_each_member's_sign": {"agree": 2, "disagree": 0}, "on_each_pair's_order": {"agree": 1, "disagree": 0}, "mean_difference": 0.039, "mean_absolute_difference_as_percent_of_the_mean_size": 3.2, "mean_absolute_difference_in_changes_between_members_as_percent_of_their_mean_size": 2.0}, "HSE06 against r²SCAN+rVV10": {"on_each_member's_sign": {"agree": 2, "disagree": 0}, "on_each_pair's_order": {"agree": 1, "disagree": 0}, "mean_difference": 0.0195, "mean_absolute_difference_as_percent_of_the_mean_size": 1.6, "mean_absolute_difference_in_changes_between_members_as_percent_of_their_mean_size": 0.7}}}, {"quantity": "the highest climb to pass the defect, in the harder direction, less the clean wall's barrier, in eV", "methods_and_checks": ["Plane-wave PAW DFT at 0 K in the DFT code. The structures are r²SCAN+rVV10's, and the other methods are single points on those, scaled to their own lattices. These barriers are for a periodic cell, and none has been checked against a measurement. In AlN eight defects' effects on one changed by 100% of their mean size, on average, in a cell of twice the area. The wall was held flat, so that all the rows of atoms in one plane reverse together. A wall that moves row by row meets lower barriers."], "members": [{"member": "one defect to 93 Å²", "r²SCAN+rVV10": 0.861, "r²SCAN": 0.842, "PBEsol": 0.829, "LDA": 0.864, "HSE06": 0.851}, {"member": "one defect to 185 Å²", "r²SCAN+rVV10": 0.714, "r²SCAN": 0.701, "PBEsol": 0.686, "LDA": 0.709, "HSE06": 0.705}], "agreement": {"margin": 0.02, "all methods": {"on_each_member's_sign": {"agree": 2, "disagree": 0}, "on_each_pair's_order": {"agree": 1, "disagree": 0}}, "r²SCAN against r²SCAN+rVV10": {"on_each_member's_sign": {"agree": 2, "disagree": 0}, "on_each_pair's_order": {"agree": 1, "disagree": 0}, "mean_difference": -0.016, "mean_absolute_difference_as_percent_of_the_mean_size": 2.0, "mean_absolute_difference_in_changes_between_members_as_percent_of_their_mean_size": 4.1}, "PBEsol against r²SCAN+rVV10": {"on_each_member's_sign": {"agree": 2, "disagree": 0}, "on_each_pair's_order": {"agree": 1, "disagree": 0}, "mean_difference": -0.03, "mean_absolute_difference_as_percent_of_the_mean_size": 3.8, "mean_absolute_difference_in_changes_between_members_as_percent_of_their_mean_size": 2.7}, "LDA against r²SCAN+rVV10": {"on_each_member's_sign": {"agree": 2, "disagree": 0}, "on_each_pair's_order": {"agree": 1, "disagree": 0}, "mean_difference": -0.001, "mean_absolute_difference_as_percent_of_the_mean_size": 0.5, "mean_absolute_difference_in_changes_between_members_as_percent_of_their_mean_size": 5.4}, "HSE06 against r²SCAN+rVV10": {"on_each_member's_sign": {"agree": 2, "disagree": 0}, "on_each_pair's_order": {"agree": 1, "disagree": 0}, "mean_difference": -0.0095, "mean_absolute_difference_as_percent_of_the_mean_size": 1.2, "mean_absolute_difference_in_changes_between_members_as_percent_of_their_mean_size": 0.7}}}]}